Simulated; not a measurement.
{"series": "Thermal ALD from Ir(cod)Cp and H2O", "what_changes": "the film or its face", "about": "These values are gathered from the members' own records, and the series may have further members that aren't given here. A pair of members is compared in the methods that have both. The methods disagree on it if two put it in opposite orders, each by more than any stated margin, and it's otherwise too close to tell if one is within that margin. Signs are counted likewise. A percentage is null where the mean size is within the margin. Agreement between methods doesn't show that they're right.", "quantities": [{"quantity": "the lowest temperature at which the film grows, limited or not, in K", "methods_and_checks": ["Our own mean-field simulations of thermal ALD on one face of the film, every 25 °C from 50 to 650 °C, with rate constants from plane-wave DFT: rev-vdW-DF2's structures and vibrations, and each functional's single points. Doses are 10 Pa of the precursor for 2 s and 100 Pa of each co-reactant for 10 s. optB88-vdW is close kin to rev-vdW-DF2, and RPBE has no dispersion, which can give a molecule a false barrier to landing. The model has only the film's own surface and buries free carbon only where a quantity says so, so it can miss the decomposition that ends a real window. It assumes that by-products never return, so that an uphill cycle can run, that a dose of Si or B limits itself, and that just one layer of a compound film can react in a cycle, and mixes freely. It also assumes that H and a co-reactant's own species don't crowd the precursor's, though in DFT's layers they do. Many windows rest on that, so a note gives rev-vdW-DF2's value with shared crowding where it differs. Each cycle has its own list of steps, whose choice can change a carbon-bearing precursor's growth hundreds of times, and decide whether there is any. A full layer can jam, since a step's products need their whole size in it, which can give a false lack of growth. Growth can be very sensitive to those sizes: making one residue 7% smaller cut one cycle's a hundredfold, and giving fragments that differ only in H their own sizes, in place of one, moved some onsets by over 200 K, in several functionals alike. Growth counts as the film's where it's near its composition, the precursor doesn't go on depositing with its residues, and no one foreign solid stays favoured, with over one atom a nm² of its foreign elements on the face, through all the doses (in unlimited growth, the precursor's) of the last cycle, or of most of the last ones where they swing. One usually is after some dose, so a real film may be impure. Growth doesn't count as self-limited where a longer dose of the precursor, or of a co-reactant with Al or Zn, was found to raise the deposit steeply, to several layers. All four functionals put every checked deposition from a halide, a carbonyl or RuO4 too far uphill, by about half of its enthalpy's mean size, so a lack of growth, or etching, may be false even where they agree. This model missed our pass mark against published processes (70% of each outcome right, and temperatures within 50 K, better than guessing their median and 75% in order). So did an earlier version, whose cases guided its changes. It ran at its own doses, on flat faces, and is fitted to no case, but wasn't built blind to any. Growth counted, self-limited or not, at any temperature that the paper tried, unless one foreign solid stayed favoured. The figures are rev-vdW-DF2's. Its new cases are too few for a pass. Of 6 processes that grew the metal, it grew it in 3, but all of those are just old cases with one more dose. In 6 that grew an oxide or a nitride, it grew no metal, but nothing else either. For 7 precursors, its temperatures of decomposition were a mean 219 K from the published ones (42% of the absolute temperature; +162 K with its sign), or 120 K (23%; +40 K) if their carbon can become graphite, against 85 K for guessing their median. Many of the published ones are only upper bounds, and one is disputed. On the old cases, which are no test of the changes, it grew the metal in 19 of the 24 that did (RPBE in 4, and rev-vdW-DF2 in 2 if every adsorbate crowds every other), and wrongly in 3 of the 11 that didn't. It was off by 78 K (16%; +58 K) in 18 lowest reported temperatures of growth, against 47 K for guessing, and by 267 K (50%; +255 K) in 8 of decomposition, or 126 K (24%; +37 K) with graphite, against 86 K. Temperatures outside 50 to 650 °C count as those ends, and without graphite 9 of the 15 precursors didn't decompose below 650 °C. Most of the processes that grew the metal burn the ligands of Ru, Rh or Ir, and none confirms the model's growth from a chloride, or of a silicide or an aluminide. The model also missed our pass mark on published processes for Co, Cu, Ni, Pt, W and four nitrides, with no silicide or aluminide among them. They were listed beforehand, but the model was then changed after runs on closely related cycles, and a few weren't calculated. In rev-vdW-DF2 it grew the metal in 13 of 15 that did (7 if every adsorbate crowds every other, and 4 in RPBE), though two of those were only a Cu precursor's own decomposition. The count stayed at 13 until more of nitrogen's steps were added, which made it 14, but that came after these results had been seen, so the gain is no test. It grew the metal in just 2 of 12 more that had been set aside as poorer tests. It grew a conducting nitride in 2 of 10 that did, and only from 450 °C. Of 28 that gave an oxide, another nitride or nothing, it wrongly grew the conductor in 11 (4 with that crowding), and nothing in 14. With O₂ or O₃ as the only co-reactant, all 12 processes of Co, Cu, Ni and W really gave oxides, but it gave the metal in 7. It was off by a mean 122 K (23% of the absolute temperature; +89 K with its sign) in 11 lowest reported temperatures of growth, most of all on the nitrides, against 79 K for guessing their median. In 11 temperatures of decomposition, many only bounds and none on Cu or Ni, it was off by 264 K (51%; +264 K), or 135 K (26%; +84 K) with graphite, against 66 K. Those figures count as 650 °C the 2 that didn't grow below that, and the 7 that didn't decompose (1 with graphite)."], "members": [{"member": "Ir(100)", "note": "With shared crowding, none. At 325 °C rev-vdW-DF2 favours solid C after Ir(cod)Cp, by 1.34 eV an atom. The model keeps such atoms on top, for another dose to remove, so a real film may be less pure, or that solid. The precursor's carbon has no sink in the model's main runs, so any that stays shuts the face, and limits the growth by assumption. A lack of deposition by the precursor alone, or a window's upper end, is therefore no sign that it's stable. In the other limit, if its carbon can also become graphite with no barrier, which may be too easy, the precursor alone first goes on depositing at 300 °C in rev-vdW-DF2. Only bare C atoms and chains become graphite, so any other fragments can jam the face, and delay that by over 100 K. At 250 °C in rev-vdW-DF2; 275 °C in r²SCAN+rVV10 the cycles don't settle, but swing, and their mean is given. Such swings need the model's uniform layer, and may not be real.", "rev-vdW-DF2": 523.0, "r²SCAN+rVV10": 548.0, "optB88-vdW": 523.0, "RPBE": 898.0}, {"member": "Ir(111)", "note": "None up to 923 K in RPBE. At 450 °C rev-vdW-DF2 favours solid C after Ir(cod)Cp, by 1.07 eV an atom. The model keeps such atoms on top, for another dose to remove, so a real film may be less pure, or that solid. The precursor's carbon has no sink in the model's main runs, so any that stays shuts the face, and limits the growth by assumption. A lack of deposition by the precursor alone, or a window's upper end, is therefore no sign that it's stable. In the other limit, if its carbon can also become graphite with no barrier, which may be too easy, the precursor alone first goes on depositing at 450 °C in rev-vdW-DF2. Only bare C atoms and chains become graphite, so any other fragments can jam the face, and delay that by over 100 K. At 475 °C in optB88-vdW the cycles don't settle, but swing, and their mean is given. Such swings need the model's uniform layer, and may not be real.", "rev-vdW-DF2": 723.0, "r²SCAN+rVV10": 773.0, "optB88-vdW": 748.0}, {"member": "Ir(211)", "note": "With shared crowding, none. The cycles already deposit from 548 K in RPBE (solid C), and only the favouring of that solid keeps this from counting. How much of it would form wasn't calculated. At 375 °C rev-vdW-DF2 favours solid C after Ir(cod)Cp, by 1.37 eV an atom. The model keeps such atoms on top, for another dose to remove, so a real film may be less pure, or that solid. In the model all sites are alike, and each fragment and top has the best place that was found, so on this face every site can act as the step's edge, and the terraces have no paths of their own. As the precursor lands, a ligand already lets go of much of its hold on the metal, so its binding includes that, and its first barriers aren't those of the whole molecule. Whether a search finds such a form is partly chance, and can make similar precursors' binding differ by over 2 eV. The precursor's carbon has no sink in the model's main runs, so any that stays shuts the face, and limits the growth by assumption. A lack of deposition by the precursor alone, or a window's upper end, is therefore no sign that it's stable. In the other limit, if its carbon can also become graphite with no barrier, which may be too easy, the precursor alone first goes on depositing at 400 °C in rev-vdW-DF2. Only bare C atoms and chains become graphite, so any other fragments can jam the face, and delay that by over 100 K.", "rev-vdW-DF2": 598.0, "r²SCAN+rVV10": 648.0, "optB88-vdW": 623.0, "RPBE": 573.0}], "agreement": {"margin": 25.0, "all methods but RPBE": {"on_each_member's_sign": {"agree": 3, "disagree": 0}, "on_each_pair's_order": {"agree": 3, "disagree": 0}}, "all methods": {"on_each_member's_sign": {"agree": 3, "disagree": 0}, "on_each_pair's_order": {"agree": 2, "disagree": 1}}, "r²SCAN+rVV10 against rev-vdW-DF2": {"on_each_member's_sign": {"agree": 3, "disagree": 0}, "on_each_pair's_order": {"agree": 3, "disagree": 0}, "mean_difference": 41.7, "mean_absolute_difference_as_percent_of_the_mean_size": 6.8, "mean_absolute_difference_in_changes_between_members_as_percent_of_their_mean_size": 12.5}, "optB88-vdW against rev-vdW-DF2": {"on_each_member's_sign": {"agree": 3, "disagree": 0}, "on_each_pair's_order": {"agree": 3, "disagree": 0}, "mean_difference": 16.7, "mean_absolute_difference_as_percent_of_the_mean_size": 2.7, "mean_absolute_difference_in_changes_between_members_as_percent_of_their_mean_size": 12.5}, "RPBE against rev-vdW-DF2": {"on_each_member's_sign": {"agree": 2, "disagree": 0}, "on_each_pair's_order": {"agree": 0, "disagree": 1}, "mean_difference": 175.0, "mean_absolute_difference_as_percent_of_the_mean_size": 35.7, "mean_absolute_difference_in_changes_between_members_as_percent_of_their_mean_size": 533.3}}}, {"quantity": "the lowest temperature at which one dose of the precursor by itself leaves a C atom a nm² in broken ligands, in K", "methods_and_checks": ["Our own mean-field simulations of thermal ALD on one face of the film, every 25 °C from 50 to 650 °C, with rate constants from plane-wave DFT: rev-vdW-DF2's structures and vibrations, and each functional's single points. Doses are 10 Pa of the precursor for 2 s and 100 Pa of each co-reactant for 10 s. optB88-vdW is close kin to rev-vdW-DF2, and RPBE has no dispersion, which can give a molecule a false barrier to landing. The model has only the film's own surface and buries free carbon only where a quantity says so, so it can miss the decomposition that ends a real window. It assumes that by-products never return, so that an uphill cycle can run, that a dose of Si or B limits itself, and that just one layer of a compound film can react in a cycle, and mixes freely. It also assumes that H and a co-reactant's own species don't crowd the precursor's, though in DFT's layers they do. Many windows rest on that, so a note gives rev-vdW-DF2's value with shared crowding where it differs. Each cycle has its own list of steps, whose choice can change a carbon-bearing precursor's growth hundreds of times, and decide whether there is any. A full layer can jam, since a step's products need their whole size in it, which can give a false lack of growth. Growth can be very sensitive to those sizes: making one residue 7% smaller cut one cycle's a hundredfold, and giving fragments that differ only in H their own sizes, in place of one, moved some onsets by over 200 K, in several functionals alike. Growth counts as the film's where it's near its composition, the precursor doesn't go on depositing with its residues, and no one foreign solid stays favoured, with over one atom a nm² of its foreign elements on the face, through all the doses (in unlimited growth, the precursor's) of the last cycle, or of most of the last ones where they swing. One usually is after some dose, so a real film may be impure. Growth doesn't count as self-limited where a longer dose of the precursor, or of a co-reactant with Al or Zn, was found to raise the deposit steeply, to several layers. All four functionals put every checked deposition from a halide, a carbonyl or RuO4 too far uphill, by about half of its enthalpy's mean size, so a lack of growth, or etching, may be false even where they agree. This model missed our pass mark against published processes (70% of each outcome right, and temperatures within 50 K, better than guessing their median and 75% in order). So did an earlier version, whose cases guided its changes. It ran at its own doses, on flat faces, and is fitted to no case, but wasn't built blind to any. Growth counted, self-limited or not, at any temperature that the paper tried, unless one foreign solid stayed favoured. The figures are rev-vdW-DF2's. Its new cases are too few for a pass. Of 6 processes that grew the metal, it grew it in 3, but all of those are just old cases with one more dose. In 6 that grew an oxide or a nitride, it grew no metal, but nothing else either. For 7 precursors, its temperatures of decomposition were a mean 219 K from the published ones (42% of the absolute temperature; +162 K with its sign), or 120 K (23%; +40 K) if their carbon can become graphite, against 85 K for guessing their median. Many of the published ones are only upper bounds, and one is disputed. On the old cases, which are no test of the changes, it grew the metal in 19 of the 24 that did (RPBE in 4, and rev-vdW-DF2 in 2 if every adsorbate crowds every other), and wrongly in 3 of the 11 that didn't. It was off by 78 K (16%; +58 K) in 18 lowest reported temperatures of growth, against 47 K for guessing, and by 267 K (50%; +255 K) in 8 of decomposition, or 126 K (24%; +37 K) with graphite, against 86 K. Temperatures outside 50 to 650 °C count as those ends, and without graphite 9 of the 15 precursors didn't decompose below 650 °C. Most of the processes that grew the metal burn the ligands of Ru, Rh or Ir, and none confirms the model's growth from a chloride, or of a silicide or an aluminide. The model also missed our pass mark on published processes for Co, Cu, Ni, Pt, W and four nitrides, with no silicide or aluminide among them. They were listed beforehand, but the model was then changed after runs on closely related cycles, and a few weren't calculated. In rev-vdW-DF2 it grew the metal in 13 of 15 that did (7 if every adsorbate crowds every other, and 4 in RPBE), though two of those were only a Cu precursor's own decomposition. The count stayed at 13 until more of nitrogen's steps were added, which made it 14, but that came after these results had been seen, so the gain is no test. It grew the metal in just 2 of 12 more that had been set aside as poorer tests. It grew a conducting nitride in 2 of 10 that did, and only from 450 °C. Of 28 that gave an oxide, another nitride or nothing, it wrongly grew the conductor in 11 (4 with that crowding), and nothing in 14. With O₂ or O₃ as the only co-reactant, all 12 processes of Co, Cu, Ni and W really gave oxides, but it gave the metal in 7. It was off by a mean 122 K (23% of the absolute temperature; +89 K with its sign) in 11 lowest reported temperatures of growth, most of all on the nitrides, against 79 K for guessing their median. In 11 temperatures of decomposition, many only bounds and none on Cu or Ni, it was off by 264 K (51%; +264 K), or 135 K (26%; +84 K) with graphite, against 66 K. Those figures count as 650 °C the 2 that didn't grow below that, and the 7 that didn't decompose (1 with graphite)."], "members": [{"member": "Ir(100)", "note": "Perhaps lower in rev-vdW-DF2, r²SCAN+rVV10 and optB88-vdW. The precursor's carbon has no sink in the model's main runs, so any that stays shuts the face, and limits the growth by assumption. A lack of deposition by the precursor alone, or a window's upper end, is therefore no sign that it's stable. In the other limit, if its carbon can also become graphite with no barrier, which may be too easy, the precursor alone first goes on depositing at 300 °C in rev-vdW-DF2. Only bare C atoms and chains become graphite, so any other fragments can jam the face, and delay that by over 100 K.", "rev-vdW-DF2": 323.0, "r²SCAN+rVV10": 323.0, "optB88-vdW": 323.0, "RPBE": 773.0}, {"member": "Ir(111)", "note": "None up to 923 K in RPBE. Perhaps lower in rev-vdW-DF2, r²SCAN+rVV10 and optB88-vdW. The precursor's carbon has no sink in the model's main runs, so any that stays shuts the face, and limits the growth by assumption. A lack of deposition by the precursor alone, or a window's upper end, is therefore no sign that it's stable. In the other limit, if its carbon can also become graphite with no barrier, which may be too easy, the precursor alone first goes on depositing at 450 °C in rev-vdW-DF2. Only bare C atoms and chains become graphite, so any other fragments can jam the face, and delay that by over 100 K.", "rev-vdW-DF2": 323.0, "r²SCAN+rVV10": 323.0, "optB88-vdW": 323.0}, {"member": "Ir(211)", "note": "Perhaps lower in rev-vdW-DF2, r²SCAN+rVV10, optB88-vdW and RPBE. In the model all sites are alike, and each fragment and top has the best place that was found, so on this face every site can act as the step's edge, and the terraces have no paths of their own. As the precursor lands, a ligand already lets go of much of its hold on the metal, so its binding includes that, and its first barriers aren't those of the whole molecule. Whether a search finds such a form is partly chance, and can make similar precursors' binding differ by over 2 eV. The precursor's carbon has no sink in the model's main runs, so any that stays shuts the face, and limits the growth by assumption. A lack of deposition by the precursor alone, or a window's upper end, is therefore no sign that it's stable. In the other limit, if its carbon can also become graphite with no barrier, which may be too easy, the precursor alone first goes on depositing at 400 °C in rev-vdW-DF2. Only bare C atoms and chains become graphite, so any other fragments can jam the face, and delay that by over 100 K.", "rev-vdW-DF2": 323.0, "r²SCAN+rVV10": 323.0, "optB88-vdW": 323.0, "RPBE": 323.0}], "agreement": {"margin": 25.0, "all methods but RPBE": {"on_each_member's_sign": {"agree": 3, "disagree": 0}, "on_each_pair's_order": {"agree": 0, "disagree": 0, "too_close_to_tell": 3}}, "all methods": {"on_each_member's_sign": {"agree": 3, "disagree": 0}, "on_each_pair's_order": {"agree": 0, "disagree": 0, "too_close_to_tell": 3}}, "r²SCAN+rVV10 against rev-vdW-DF2": {"on_each_member's_sign": {"agree": 3, "disagree": 0}, "on_each_pair's_order": {"agree": 0, "disagree": 0, "too_close_to_tell": 3}, "mean_difference": 0.0, "mean_absolute_difference_as_percent_of_the_mean_size": 0.0, "mean_absolute_difference_in_changes_between_members_as_percent_of_their_mean_size": null}, "optB88-vdW against rev-vdW-DF2": {"on_each_member's_sign": {"agree": 3, "disagree": 0}, "on_each_pair's_order": {"agree": 0, "disagree": 0, "too_close_to_tell": 3}, "mean_difference": 0.0, "mean_absolute_difference_as_percent_of_the_mean_size": 0.0, "mean_absolute_difference_in_changes_between_members_as_percent_of_their_mean_size": null}, "RPBE against rev-vdW-DF2": {"on_each_member's_sign": {"agree": 2, "disagree": 0}, "on_each_pair's_order": {"agree": 0, "disagree": 0, "too_close_to_tell": 1}, "mean_difference": 225.0, "mean_absolute_difference_as_percent_of_the_mean_size": 69.7, "mean_absolute_difference_in_changes_between_members_as_percent_of_their_mean_size": null}}}, {"quantity": "the lowest temperature at which the precursor by itself goes on depositing if its carbon can also become graphite with no barrier, in K", "methods_and_checks": ["Our own mean-field simulations of thermal ALD on one face of the film, every 25 °C from 50 to 650 °C, with rate constants from plane-wave DFT: rev-vdW-DF2's structures and vibrations, and each functional's single points. Doses are 10 Pa of the precursor for 2 s and 100 Pa of each co-reactant for 10 s. optB88-vdW is close kin to rev-vdW-DF2, and RPBE has no dispersion, which can give a molecule a false barrier to landing. The model has only the film's own surface and buries free carbon only where a quantity says so, so it can miss the decomposition that ends a real window. It assumes that by-products never return, so that an uphill cycle can run, that a dose of Si or B limits itself, and that just one layer of a compound film can react in a cycle, and mixes freely. It also assumes that H and a co-reactant's own species don't crowd the precursor's, though in DFT's layers they do. Many windows rest on that, so a note gives rev-vdW-DF2's value with shared crowding where it differs. Each cycle has its own list of steps, whose choice can change a carbon-bearing precursor's growth hundreds of times, and decide whether there is any. A full layer can jam, since a step's products need their whole size in it, which can give a false lack of growth. Growth can be very sensitive to those sizes: making one residue 7% smaller cut one cycle's a hundredfold, and giving fragments that differ only in H their own sizes, in place of one, moved some onsets by over 200 K, in several functionals alike. Growth counts as the film's where it's near its composition, the precursor doesn't go on depositing with its residues, and no one foreign solid stays favoured, with over one atom a nm² of its foreign elements on the face, through all the doses (in unlimited growth, the precursor's) of the last cycle, or of most of the last ones where they swing. One usually is after some dose, so a real film may be impure. Growth doesn't count as self-limited where a longer dose of the precursor, or of a co-reactant with Al or Zn, was found to raise the deposit steeply, to several layers. All four functionals put every checked deposition from a halide, a carbonyl or RuO4 too far uphill, by about half of its enthalpy's mean size, so a lack of growth, or etching, may be false even where they agree. This model missed our pass mark against published processes (70% of each outcome right, and temperatures within 50 K, better than guessing their median and 75% in order). So did an earlier version, whose cases guided its changes. It ran at its own doses, on flat faces, and is fitted to no case, but wasn't built blind to any. Growth counted, self-limited or not, at any temperature that the paper tried, unless one foreign solid stayed favoured. The figures are rev-vdW-DF2's. Its new cases are too few for a pass. Of 6 processes that grew the metal, it grew it in 3, but all of those are just old cases with one more dose. In 6 that grew an oxide or a nitride, it grew no metal, but nothing else either. For 7 precursors, its temperatures of decomposition were a mean 219 K from the published ones (42% of the absolute temperature; +162 K with its sign), or 120 K (23%; +40 K) if their carbon can become graphite, against 85 K for guessing their median. Many of the published ones are only upper bounds, and one is disputed. On the old cases, which are no test of the changes, it grew the metal in 19 of the 24 that did (RPBE in 4, and rev-vdW-DF2 in 2 if every adsorbate crowds every other), and wrongly in 3 of the 11 that didn't. It was off by 78 K (16%; +58 K) in 18 lowest reported temperatures of growth, against 47 K for guessing, and by 267 K (50%; +255 K) in 8 of decomposition, or 126 K (24%; +37 K) with graphite, against 86 K. Temperatures outside 50 to 650 °C count as those ends, and without graphite 9 of the 15 precursors didn't decompose below 650 °C. Most of the processes that grew the metal burn the ligands of Ru, Rh or Ir, and none confirms the model's growth from a chloride, or of a silicide or an aluminide. The model also missed our pass mark on published processes for Co, Cu, Ni, Pt, W and four nitrides, with no silicide or aluminide among them. They were listed beforehand, but the model was then changed after runs on closely related cycles, and a few weren't calculated. In rev-vdW-DF2 it grew the metal in 13 of 15 that did (7 if every adsorbate crowds every other, and 4 in RPBE), though two of those were only a Cu precursor's own decomposition. The count stayed at 13 until more of nitrogen's steps were added, which made it 14, but that came after these results had been seen, so the gain is no test. It grew the metal in just 2 of 12 more that had been set aside as poorer tests. It grew a conducting nitride in 2 of 10 that did, and only from 450 °C. Of 28 that gave an oxide, another nitride or nothing, it wrongly grew the conductor in 11 (4 with that crowding), and nothing in 14. With O₂ or O₃ as the only co-reactant, all 12 processes of Co, Cu, Ni and W really gave oxides, but it gave the metal in 7. It was off by a mean 122 K (23% of the absolute temperature; +89 K with its sign) in 11 lowest reported temperatures of growth, most of all on the nitrides, against 79 K for guessing their median. In 11 temperatures of decomposition, many only bounds and none on Cu or Ni, it was off by 264 K (51%; +264 K), or 135 K (26%; +84 K) with graphite, against 66 K. Those figures count as 650 °C the 2 that didn't grow below that, and the 7 that didn't decompose (1 with graphite)."], "members": [{"member": "Ir(100)", "note": "No temperature can be given in RPBE. The precursor's carbon has no sink in the model's main runs, so any that stays shuts the face, and limits the growth by assumption. A lack of deposition by the precursor alone, or a window's upper end, is therefore no sign that it's stable. In the other limit, if its carbon can also become graphite with no barrier, which may be too easy, the precursor alone first goes on depositing at 300 °C in rev-vdW-DF2. Only bare C atoms and chains become graphite, so any other fragments can jam the face, and delay that by over 100 K.", "rev-vdW-DF2": 573.0, "r²SCAN+rVV10": 573.0, "optB88-vdW": 598.0}, {"member": "Ir(111)", "note": "No temperature can be given in RPBE. With shared crowding, 698 K. The precursor's carbon has no sink in the model's main runs, so any that stays shuts the face, and limits the growth by assumption. A lack of deposition by the precursor alone, or a window's upper end, is therefore no sign that it's stable. In the other limit, if its carbon can also become graphite with no barrier, which may be too easy, the precursor alone first goes on depositing at 450 °C in rev-vdW-DF2. Only bare C atoms and chains become graphite, so any other fragments can jam the face, and delay that by over 100 K.", "rev-vdW-DF2": 723.0, "r²SCAN+rVV10": 773.0, "optB88-vdW": 748.0}, {"member": "Ir(211)", "note": "With shared crowding, 648 K. In the model all sites are alike, and each fragment and top has the best place that was found, so on this face every site can act as the step's edge, and the terraces have no paths of their own. As the precursor lands, a ligand already lets go of much of its hold on the metal, so its binding includes that, and its first barriers aren't those of the whole molecule. Whether a search finds such a form is partly chance, and can make similar precursors' binding differ by over 2 eV. The precursor's carbon has no sink in the model's main runs, so any that stays shuts the face, and limits the growth by assumption. A lack of deposition by the precursor alone, or a window's upper end, is therefore no sign that it's stable. In the other limit, if its carbon can also become graphite with no barrier, which may be too easy, the precursor alone first goes on depositing at 400 °C in rev-vdW-DF2. Only bare C atoms and chains become graphite, so any other fragments can jam the face, and delay that by over 100 K.", "rev-vdW-DF2": 673.0, "r²SCAN+rVV10": 673.0, "optB88-vdW": 673.0, "RPBE": 573.0}], "agreement": {"margin": 25.0, "all methods but RPBE": {"on_each_member's_sign": {"agree": 3, "disagree": 0}, "on_each_pair's_order": {"agree": 3, "disagree": 0}}, "all methods": {"on_each_member's_sign": {"agree": 3, "disagree": 0}, "on_each_pair's_order": {"agree": 3, "disagree": 0}}, "r²SCAN+rVV10 against rev-vdW-DF2": {"on_each_member's_sign": {"agree": 3, "disagree": 0}, "on_each_pair's_order": {"agree": 3, "disagree": 0}, "mean_difference": 16.7, "mean_absolute_difference_as_percent_of_the_mean_size": 2.5, "mean_absolute_difference_in_changes_between_members_as_percent_of_their_mean_size": 33.3}, "optB88-vdW against rev-vdW-DF2": {"on_each_member's_sign": {"agree": 3, "disagree": 0}, "on_each_pair's_order": {"agree": 3, "disagree": 0}, "mean_difference": 16.7, "mean_absolute_difference_as_percent_of_the_mean_size": 2.5, "mean_absolute_difference_in_changes_between_members_as_percent_of_their_mean_size": 16.7}}}, {"quantity": "the width of the film's window of self-limited growth up to 400 °C, in K (25 for each temperature in it)", "methods_and_checks": ["Our own mean-field simulations of thermal ALD on one face of the film, every 25 °C from 50 to 650 °C, with rate constants from plane-wave DFT: rev-vdW-DF2's structures and vibrations, and each functional's single points. Doses are 10 Pa of the precursor for 2 s and 100 Pa of each co-reactant for 10 s. optB88-vdW is close kin to rev-vdW-DF2, and RPBE has no dispersion, which can give a molecule a false barrier to landing. The model has only the film's own surface and buries free carbon only where a quantity says so, so it can miss the decomposition that ends a real window. It assumes that by-products never return, so that an uphill cycle can run, that a dose of Si or B limits itself, and that just one layer of a compound film can react in a cycle, and mixes freely. It also assumes that H and a co-reactant's own species don't crowd the precursor's, though in DFT's layers they do. Many windows rest on that, so a note gives rev-vdW-DF2's value with shared crowding where it differs. Each cycle has its own list of steps, whose choice can change a carbon-bearing precursor's growth hundreds of times, and decide whether there is any. A full layer can jam, since a step's products need their whole size in it, which can give a false lack of growth. Growth can be very sensitive to those sizes: making one residue 7% smaller cut one cycle's a hundredfold, and giving fragments that differ only in H their own sizes, in place of one, moved some onsets by over 200 K, in several functionals alike. Growth counts as the film's where it's near its composition, the precursor doesn't go on depositing with its residues, and no one foreign solid stays favoured, with over one atom a nm² of its foreign elements on the face, through all the doses (in unlimited growth, the precursor's) of the last cycle, or of most of the last ones where they swing. One usually is after some dose, so a real film may be impure. Growth doesn't count as self-limited where a longer dose of the precursor, or of a co-reactant with Al or Zn, was found to raise the deposit steeply, to several layers. All four functionals put every checked deposition from a halide, a carbonyl or RuO4 too far uphill, by about half of its enthalpy's mean size, so a lack of growth, or etching, may be false even where they agree. This model missed our pass mark against published processes (70% of each outcome right, and temperatures within 50 K, better than guessing their median and 75% in order). So did an earlier version, whose cases guided its changes. It ran at its own doses, on flat faces, and is fitted to no case, but wasn't built blind to any. Growth counted, self-limited or not, at any temperature that the paper tried, unless one foreign solid stayed favoured. The figures are rev-vdW-DF2's. Its new cases are too few for a pass. Of 6 processes that grew the metal, it grew it in 3, but all of those are just old cases with one more dose. In 6 that grew an oxide or a nitride, it grew no metal, but nothing else either. For 7 precursors, its temperatures of decomposition were a mean 219 K from the published ones (42% of the absolute temperature; +162 K with its sign), or 120 K (23%; +40 K) if their carbon can become graphite, against 85 K for guessing their median. Many of the published ones are only upper bounds, and one is disputed. On the old cases, which are no test of the changes, it grew the metal in 19 of the 24 that did (RPBE in 4, and rev-vdW-DF2 in 2 if every adsorbate crowds every other), and wrongly in 3 of the 11 that didn't. It was off by 78 K (16%; +58 K) in 18 lowest reported temperatures of growth, against 47 K for guessing, and by 267 K (50%; +255 K) in 8 of decomposition, or 126 K (24%; +37 K) with graphite, against 86 K. Temperatures outside 50 to 650 °C count as those ends, and without graphite 9 of the 15 precursors didn't decompose below 650 °C. Most of the processes that grew the metal burn the ligands of Ru, Rh or Ir, and none confirms the model's growth from a chloride, or of a silicide or an aluminide. The model also missed our pass mark on published processes for Co, Cu, Ni, Pt, W and four nitrides, with no silicide or aluminide among them. They were listed beforehand, but the model was then changed after runs on closely related cycles, and a few weren't calculated. In rev-vdW-DF2 it grew the metal in 13 of 15 that did (7 if every adsorbate crowds every other, and 4 in RPBE), though two of those were only a Cu precursor's own decomposition. The count stayed at 13 until more of nitrogen's steps were added, which made it 14, but that came after these results had been seen, so the gain is no test. It grew the metal in just 2 of 12 more that had been set aside as poorer tests. It grew a conducting nitride in 2 of 10 that did, and only from 450 °C. Of 28 that gave an oxide, another nitride or nothing, it wrongly grew the conductor in 11 (4 with that crowding), and nothing in 14. With O₂ or O₃ as the only co-reactant, all 12 processes of Co, Cu, Ni and W really gave oxides, but it gave the metal in 7. It was off by a mean 122 K (23% of the absolute temperature; +89 K with its sign) in 11 lowest reported temperatures of growth, most of all on the nitrides, against 79 K for guessing their median. In 11 temperatures of decomposition, many only bounds and none on Cu or Ni, it was off by 264 K (51%; +264 K), or 135 K (26%; +84 K) with graphite, against 66 K. Those figures count as 650 °C the 2 that didn't grow below that, and the 7 that didn't decompose (1 with graphite)."], "members": [{"member": "Ir(100)", "note": "With shared crowding, 0 K. The precursor's own deposition leaves 50 K of rev-vdW-DF2's window if its carbon can also become graphite with no barrier. At 325 °C rev-vdW-DF2 favours solid C after Ir(cod)Cp, by 1.34 eV an atom. The model keeps such atoms on top, for another dose to remove, so a real film may be less pure, or that solid. The precursor's carbon has no sink in the model's main runs, so any that stays shuts the face, and limits the growth by assumption. A lack of deposition by the precursor alone, or a window's upper end, is therefore no sign that it's stable. In the other limit, if its carbon can also become graphite with no barrier, which may be too easy, the precursor alone first goes on depositing at 300 °C in rev-vdW-DF2. Only bare C atoms and chains become graphite, so any other fragments can jam the face, and delay that by over 100 K. At 250 °C in rev-vdW-DF2; 275 °C in r²SCAN+rVV10 the cycles don't settle, but swing, and their mean is given. Such swings need the model's uniform layer, and may not be real.", "rev-vdW-DF2": 175.0, "r²SCAN+rVV10": 150.0, "optB88-vdW": 175.0, "RPBE": 0.0}, {"member": "Ir(111)", "note": "The precursor's carbon has no sink in the model's main runs, so any that stays shuts the face, and limits the growth by assumption. A lack of deposition by the precursor alone, or a window's upper end, is therefore no sign that it's stable. In the other limit, if its carbon can also become graphite with no barrier, which may be too easy, the precursor alone first goes on depositing at 450 °C in rev-vdW-DF2. Only bare C atoms and chains become graphite, so any other fragments can jam the face, and delay that by over 100 K. At 475 °C in optB88-vdW the cycles don't settle, but swing, and their mean is given. Such swings need the model's uniform layer, and may not be real.", "rev-vdW-DF2": 0.0, "r²SCAN+rVV10": 0.0, "optB88-vdW": 0.0, "RPBE": 0.0}, {"member": "Ir(211)", "note": "With shared crowding, 0 K. The precursor's own deposition leaves 75 K of rev-vdW-DF2's window if its carbon can also become graphite with no barrier. At 375 °C rev-vdW-DF2 favours solid C after Ir(cod)Cp, by 1.37 eV an atom. The model keeps such atoms on top, for another dose to remove, so a real film may be less pure, or that solid. In the model all sites are alike, and each fragment and top has the best place that was found, so on this face every site can act as the step's edge, and the terraces have no paths of their own. As the precursor lands, a ligand already lets go of much of its hold on the metal, so its binding includes that, and its first barriers aren't those of the whole molecule. Whether a search finds such a form is partly chance, and can make similar precursors' binding differ by over 2 eV. The precursor's carbon has no sink in the model's main runs, so any that stays shuts the face, and limits the growth by assumption. A lack of deposition by the precursor alone, or a window's upper end, is therefore no sign that it's stable. In the other limit, if its carbon can also become graphite with no barrier, which may be too easy, the precursor alone first goes on depositing at 400 °C in rev-vdW-DF2. Only bare C atoms and chains become graphite, so any other fragments can jam the face, and delay that by over 100 K.", "rev-vdW-DF2": 100.0, "r²SCAN+rVV10": 50.0, "optB88-vdW": 75.0, "RPBE": 125.0}], "agreement": {"margin": 25.0, "all methods but RPBE": {"on_each_member's_sign": {"agree": 2, "disagree": 0, "too_close_to_tell": 1}, "on_each_pair's_order": {"agree": 3, "disagree": 0}}, "all methods": {"on_each_member's_sign": {"agree": 1, "disagree": 0, "too_close_to_tell": 2}, "on_each_pair's_order": {"agree": 1, "disagree": 1, "too_close_to_tell": 1}}, "r²SCAN+rVV10 against rev-vdW-DF2": {"on_each_member's_sign": {"agree": 2, "disagree": 0, "too_close_to_tell": 1}, "on_each_pair's_order": {"agree": 3, "disagree": 0}, "mean_difference": -25.0, "mean_absolute_difference_as_percent_of_the_mean_size": 27.3, "mean_absolute_difference_in_changes_between_members_as_percent_of_their_mean_size": 28.6}, "optB88-vdW against rev-vdW-DF2": {"on_each_member's_sign": {"agree": 2, "disagree": 0, "too_close_to_tell": 1}, "on_each_pair's_order": {"agree": 3, "disagree": 0}, "mean_difference": -8.33, "mean_absolute_difference_as_percent_of_the_mean_size": 9.1, "mean_absolute_difference_in_changes_between_members_as_percent_of_their_mean_size": 14.3}, "RPBE against rev-vdW-DF2": {"on_each_member's_sign": {"agree": 1, "disagree": 0, "too_close_to_tell": 2}, "on_each_pair's_order": {"agree": 1, "disagree": 1, "too_close_to_tell": 1}, "mean_difference": -50.0, "mean_absolute_difference_as_percent_of_the_mean_size": 72.7, "mean_absolute_difference_in_changes_between_members_as_percent_of_their_mean_size": 114.3}}}]}